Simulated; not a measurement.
{"formula": "FrAuO2", "space_group": "Cmcm", "property": "Bader charges", "method": {"name": "r²SCAN+rVV10, with Bader's analysis of the density", "program": "our DFT code", "known_error": "In our tests on over 100 crystals, our DFT code's and VASP's mean charges of an element differed by 0.01 e in the median, and by about 0.3 e at most, in perchlorates, where our DFT code's match a calculation with all the electrons."}, "notes": ["A Bader charge is not an oxidation state: in a salt it's usually smaller, and in an alloy it also counts how the atoms share the space.", "Our own script averages the atoms' charges, and gives any maximum of the density on a bond between two like atoms of a non-metal or metalloid to those atoms.", "The values leave out spin–orbit coupling.", "The remaining notes are on the crystal's structure and ground state.", "Nearly all the compounds of Fr from which the hull is built are copies of like elements' compounds, so a missing competing phase is likelier than usual.", "In our tests on compounds of Rh, Ir, Pd, Pt or Au with oxygen or a halogen, the gap in r²SCAN+rVV10 was typically 30 to 50% narrower than HSE06's, which may itself be too wide."], "values": {"mean_charges_e": {"Fr": 0.89, "Au": 1.05, "O": -0.97}, "mean_basin_volumes_Å3": {"Fr": 40.6, "Au": 22.5, "O": 15.4}}, "structure": {"cell": {"a": 5.185, "b": 12.739, "c": 6.046}, "sites": [["Fr", "4c", 0, 0.1927, 0.25], ["Au", "4c", 0, 0.4977, 0.25], ["O", "8f", 0, 0.3964, 0.5043]], "relaxed_in": "r²SCAN+rVV10", "starting_structure": "a guess, made by putting other elements into another crystal's structure, with its cell estimated from like compounds, by learned potentials and a fit to DFT's volumes"}, "ground_state": {"method": "r²SCAN+rVV10", "program": "our DFT code", "energy_above_hull_meV_per_atom": 0, "magnetic_order": "none"}, "notes_on_the_results": {"notes": ["The basins leave out 6% of the cell, where the density is under 0.001 electrons per bohr³."]}, "run_times": {"this_property": ["Our DFT code, r²SCAN+rVV10 single point with Bader charges (8 atoms, 200 k-points): 35 s on 4 vCPUs (Intel Xeon)."]}}